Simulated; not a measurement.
{"material": "amorphous Al₄₈Si₃₉Y₁₃ oxide", "family": "silicate, aluminate and oxynitride glasses", "design": {"Al": 48, "Mg": 0, "Sr": 0, "La": 0, "Y": 13, "Sc": 0, "Ta": 0, "Ti": 0, "nitrogen": 0}, "nominal_atomic_percent": {"Al": 17.81, "Si": 14.47, "Y": 4.82, "O": 62.89}, "method": "One small cell of this glass, which a learned potential quenched from the melt. r²SCAN in the DFT code relaxed the atoms without spin, in a cell whose volume the potential had set, and HSE06 was run on the result. A gap lies between a cell's highest filled and lowest empty levels at Γ, so tail and defect states count. The formation energy is from the elements' crystals and O₂ and N₂ molecules, with no correction. The quench is many orders of magnitude faster than any real melt's, and the glass has no hydrogen or pores, so a deposited film may be denser or lighter. This composition may crystallise or unmix when it is really melted.", "check_against_measurements": "None of these values has been checked against measurements.", "atoms_in_the_cell": {"Al": 14, "O": 49, "Si": 11, "Y": 4}, "shows_crystalline_order": false, "formation_energy_ev_per_atom": -3.128, "r2scan_gap_ev": 4.64, "hse06_gap_ev": 5.751, "relaxation": {"converged": true, "steps": 6, "energy_change_ev": -0.077, "largest_force_left_ev_per_angstrom": 0.029}, "structure_from_the_learned_potential": {"cubic_cell_side_angstrom": 10.067, "positions_angstrom": {"Al": [[3.38, 5.474, 1.129], [8.501, 4.136, 1.934], [2.307, 8.325, 4.102], [8.338, 0.875, 7.612], [4.077, 1.016, 9.341], [4.549, 2.437, 6.293], [1.815, 4.028, 9.005], [5.001, 9.744, 4.395], [0.226, 9.982, 2.191], [4.994, 3.545, 9.307], [1.996, 5.71, 3.932], [9.984, 7.077, 1.856], [4.706, 6.756, 5.644], [7.48, 9.102, 2.662]], "O": [[3.084, 2.979, 5.606], [6.338, 7.517, 9.365], [5.312, 6.202, 7.21], [6.893, 4.574, 2.696], [1.141, 4.811, 5.182], [1.86, 9.703, 2.84], [0.737, 3.33, 0.115], [7.145, 9.621, 7.233], [6.71, 7.515, 2.464], [6.748, 9.969, 1.244], [9.828, 7.62, 6.975], [7.88, 2.436, 7.109], [0.532, 2.261, 5.205], [4.949, 6.025, 1.668], [1.866, 8.399, 8.196], [8.163, 4.738, 5.822], [6.641, 0.003, 3.852], [2.585, 4.957, 2.525], [8.001, 6.25, 8.118], [7.962, 0.83, 9.314], [9.405, 0.793, 3.347], [4.272, 1.141, 3.366], [3.033, 6.776, 4.955], [5.881, 3.206, 5.432], [1.187, 3.61, 7.398], [4.746, 9.732, 8.422], [9.068, 5.695, 1.516], [0.359, 7.663, 0.168], [8.023, 2.454, 4.536], [5.126, 8.49, 5.873], [5.521, 1.985, 0.134], [3.808, 0.022, 0.889], [4.561, 2.465, 8.017], [5.593, 6.052, 4.356], [4.982, 0.741, 5.971], [1.366, 5.767, 8.712], [9.753, 3.427, 2.912], [2.466, 1.708, 9.305], [2.327, 1.922, 1.837], [6.17, 4.755, 9.239], [9.84, 10.027, 7.501], [3.975, 8.709, 3.398], [7.636, 2.492, 1.434], [1.122, 7.141, 3.225], [1.599, 9.07, 5.569], [2.983, 7.048, 0.26], [0.387, 0.645, 0.643], [9.132, 8.621, 2.202], [3.45, 4.295, 9.831]], "Si": [[7.05, 1.322, 0.453], [1.39, 1.892, 0.469], [5.527, 9.616, 7.017], [6.101, 6.016, 2.855], [1.677, 7.247, 9.343], [1.557, 3.352, 5.832], [3.145, 0.577, 2.301], [9.563, 2.252, 3.958], [0.827, 8.86, 6.954], [6.389, 6.134, 8.425], [7.48, 3.322, 5.845]], "Y": [[9.753, 5.489, 6.97], [6.195, 2.323, 3.268], [8.476, 8.266, 8.816], [5.011, 8.2, 0.898]]}}, "structure_relaxed_by_dft": {"cubic_cell_side_angstrom": 10.067, "positions_angstrom": {"Al": [[3.386, 5.466, 1.133], [8.495, 4.168, 1.933], [2.303, 8.318, 4.108], [8.343, 0.88, 7.615], [4.071, 1.003, 9.368], [4.539, 2.43, 6.292], [1.822, 4.024, 9.001], [4.996, 9.744, 4.411], [0.221, 10.001, 2.194], [4.995, 3.547, 9.303], [2.025, 5.69, 3.921], [9.988, 7.08, 1.855], [4.71, 6.743, 5.647], [7.483, 9.121, 2.67]], "O": [[3.07, 2.947, 5.593], [6.318, 7.489, 9.308], [5.313, 6.109, 7.187], [6.885, 4.605, 2.669], [1.164, 4.805, 5.181], [1.84, 9.701, 2.86], [0.758, 3.332, 0.131], [7.159, 9.613, 7.231], [6.703, 7.539, 2.436], [6.747, 9.996, 1.253], [9.848, 7.612, 7.008], [7.854, 2.425, 7.087], [0.496, 2.279, 5.202], [4.955, 6.05, 1.645], [1.886, 8.404, 8.21], [8.157, 4.723, 5.804], [6.635, 10.066, 3.866], [2.629, 4.915, 2.535], [7.994, 6.215, 8.087], [7.949, 0.884, 9.311], [9.396, 0.821, 3.336], [4.272, 1.149, 3.389], [3.039, 6.768, 4.959], [5.859, 3.225, 5.424], [1.187, 3.592, 7.394], [4.775, 9.738, 8.447], [9.059, 5.715, 1.477], [0.366, 7.67, 0.169], [7.982, 2.455, 4.51], [5.13, 8.478, 5.9], [5.503, 2.002, 0.165], [3.814, 0.011, 0.905], [4.563, 2.472, 8.014], [5.596, 6.083, 4.335], [4.99, 0.736, 5.985], [1.367, 5.768, 8.713], [9.734, 3.479, 2.935], [2.471, 1.709, 9.307], [2.34, 1.902, 1.845], [6.199, 4.734, 9.254], [9.851, 10.021, 7.532], [3.959, 8.74, 3.405], [7.642, 2.496, 1.453], [1.141, 7.114, 3.216], [1.604, 9.067, 5.59], [2.978, 7.047, 0.281], [0.38, 0.675, 0.654], [9.141, 8.628, 2.225], [3.458, 4.3, 9.827]], "Si": [[7.045, 1.345, 0.461], [1.411, 1.897, 0.479], [5.538, 9.613, 7.029], [6.095, 6.045, 2.838], [1.681, 7.245, 9.35], [1.552, 3.344, 5.824], [3.147, 0.554, 2.329], [9.534, 2.278, 3.948], [0.84, 8.86, 6.978], [6.39, 6.092, 8.402], [7.461, 3.32, 5.821]], "Y": [[9.764, 5.462, 6.955], [6.156, 2.341, 3.255], [8.475, 8.221, 8.766], [5.017, 8.198, 0.858]]}}, "run_times": ["a learned potential's quench at 7 K/ps in LAMMPS, 4 melts to a run, 4 runs (399 to 401 atoms): 3,951 to 4,073 s each on 4 vCPUs (AMD EPYC).", "a learned potential's quench of 6 small cells in LAMMPS (81 atoms): 177 s on 4 vCPUs (AMD EPYC).", "r²SCAN relaxation, 6 runs (78 to 81 atoms): 36 to 70 s each on 16 vCPUs (Intel Xeon).", "r²SCAN single point, 6 runs (78 to 81 atoms): 6 to 13 s each on 16 vCPUs (Intel Xeon).", "HSE06 single point, 6 runs (78 to 81 atoms): 20 to 44 s each on 16 vCPUs (Intel Xeon)."]}